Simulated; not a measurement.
{"property": "how strain changes a point defect's energies", "host": "monoclinic ZrO2", "formula": "ZrO2", "defect": "La on a site of Zr paired with a vacancy of O", "symbol": "La_Zr–v_O", "method": "Plane-wave PAW DFT, in a supercell of 144 sites with one k-point away from Γ, Gaussian smearing of 0.01 eV and no symmetry, at 0 K and without vibrations, dispersion or spin–orbit coupling. Each charge starts from its own lowest site, structure and spin, which a search of many sites, rebonded shapes and random moves had found in r²SCAN and HSE06, without strain and with an older build. HSE06 relaxed the atoms to 0.005 eV/Å without strain, and to 0.01 at each strain of the series. DD-r²SCAN and r²SCAN each moved the atoms again, without strain. Each method has its own lattice and elastic constants, and its cutoff's middle is 510 eV in HSE06, 570 eV in DD-r²SCAN and 570 eV in r²SCAN. DD-r²SCAN is a dielectric-dependent global hybrid on r²SCAN, whose 20.6% of exact exchange is the inverse of r²SCAN's optical permittivity. Each relaxed cell was searched for lower electronic states, with an open shell's net spin held. A strained one starts from the unstrained structure and magnetic order, so another form may come lower under strain. Dipoles come from the stress less the perfect supercell's, averaged over the defect's own symmetry. Charged formation energies have Kumagai and Oba's correction, with r²SCAN's static permittivity and its slope in the strain. Their dipoles take the band edge's own slope, in place of the program's estimated offset.", "known_error": "Against measurements, and as a share of their mean size, HSE06 missed the volumes of 12 dopants in Si, Ge, GaAs and diamond by 20% on average, the pressure shifts of 16 levels in Si, Ge, GaAs and InP by 19%, and the traceless dipoles of 6 defects in Si and diamond by 26%, with every clear sign right. Most of those levels' shifts are largely the band's own. No other host was checked, and so no oxide or nitride.", "definitions": "Strain and stress are positive in tension. The conventional cell's a lies along x and its b in the plane of x and y, and tensors are listed as xx, yy, zz, yz, xz and xy. The elastic dipole is minus the formation energy's slope in the strain, with the atoms' chemical potentials fixed. The relaxation volume is that energy's slope in the pressure, where 1 Å³ is 6.24 meV/GPa. It's the crystal's change of volume at a fixed number of sites. An atom's listed neighbours are only its nearest, and may leave out bonds that are over about a tenth longer. So these volumes and the series leave out the new site that a vacancy's atom may take elsewhere, which its formation volume and enthalpy would include. A charged defect's values depend on where its electrons go, and have the Fermi level tied to the valence band's top unless they name the conduction band. Where a strain splits either edge, dipoles and slopes take its mean, while the series takes the highest valence state and the lowest conduction one. Under biaxial strain the crystal is a film on the named plane with a free face, and under uniaxial stress a bar along the named direction with free sides, both by linear elasticity. The values hold only for the printed form and its copies under the host's symmetry. Any form on an unlike site or along an unlike bond wasn't strained, though it can lie close in energy and have slopes of the other sign.", "notes": ["By the search it can also take the charge -2 and +2, at which it wasn't strained.", "All the methods share a supercell and k-point that needn't have the host's symmetry. Where an unpaired electron has nearly equal orbitals to choose from, that can pick one or turn the dipole."], "host_crystal": {"space_group": "P2_1/c", "a_b_c_Å": {"HSE06": [5.15, 5.197, 5.323], "DD-r²SCAN": [5.135, 5.199, 5.305], "r²SCAN": [5.153, 5.225, 5.33]}, "β_in_HSE06_degrees": 99.6, "volume_per_atom_Å3": {"HSE06": 11.71, "DD-r²SCAN": 11.65, "r²SCAN": 11.8}, "bulk_modulus_GPa": {"HSE06": 203, "DD-r²SCAN": 185, "r²SCAN": 176}, "elastic_constants_in_HSE06_GPa": {"C11": 344, "C12": 177, "C13": 107, "C15": 45, "C22": 393, "C23": 170, "C25": -6, "C33": 293, "C35": 1, "C44": 87, "C46": -10, "C55": 92, "C66": 130}, "band_gap_eV": {"HSE06": 5.3, "DD-r²SCAN": 6.02, "r²SCAN": 4.15}, "gap_under_pressure_meV_per_GPa": {"HSE06": -3.6, "DD-r²SCAN": 1.9, "r²SCAN": 0.8}, "dipole_to_add_per_unit_charge_for_the_conduction_band_in_HSE06_eV": [0.1, 3.7, -3.5, 0.0, -2.1, 0.0]}, "states": [{"charge": 1, "net_spin_μB": 0, "structure_in_HSE06": {"point_group_within_0.1_Å": "1", "in_words": "One La has 6 O at 2.22 to 2.44 Å, and lies 0.24 Å from a site of Zr, which in the perfect crystal has 7 neighbours at a mean 2.15 Å. A site of O, which in the perfect crystal has 3 neighbours at a mean 2.08 Å, is empty, with 1 La at 1.87 Å and 2 Zr at 2.28 to 2.39 Å from its middle. The host's other largest moves are O by 0.49 Å and O by 0.39 Å.", "nearest_atoms_Å": ["La 0.79 -0.46 0.19", "O -2.73 0.89 -0.98", "O -0.34 -2.24 0.90", "Zr -2.10 2.15 0.62", "O 1.78 1.00 1.63", "O -1.04 1.01 2.06", "O 0.07 -1.29 -1.90", "Zr -1.60 -0.29 -2.30", "O 2.08 -1.69 1.82", "O 2.14 1.05 -1.14", "O 2.52 -1.75 -0.94"]}, "Bader_charges_and_volumes_in_HSE06": "La +2.18 e and 18.0 Å³; the perfect host's O -1.36 e and 12.7 Å³; the perfect host's Zr +2.73 e and 9.8 Å³", "elastic_dipole_eV": {"HSE06": [9.3, 13.6, 12.2, -0.1, 3.1, 3.1], "DD-r²SCAN": [8.3, 14.0, 10.4, -0.2, 3.7, 3.1], "r²SCAN": [8.0, 13.4, 9.9, -0.3, 3.5, 2.9]}, "relaxation_volume_Å3": {"HSE06": 8.4, "DD-r²SCAN": 7.3, "r²SCAN": 7.4}, "relaxation_volume_with_the_Fermi_level_at_the_conduction_band_Å3": {"HSE06": 7.8, "DD-r²SCAN": 7.6, "r²SCAN": 7.6}, "slopes_of_the_formation_energy": {"meV_per_%_of_biaxial_strain": {"(0 0 1)": {"HSE06": -101, "DD-r²SCAN": -105, "r²SCAN": -102}}, "meV_per_%_of_strain_under_uniaxial_stress": {"[1 0 0]": {"HSE06": -6, "DD-r²SCAN": 2, "r²SCAN": 1}}}}, {"charge": 0, "net_spin_μB": 1, "structure_in_HSE06": {"point_group_within_0.04_Å": "1", "in_words": "One La has 6 O at 2.24 to 2.48 Å, and lies 0.27 Å from a site of Zr, which in the perfect crystal has 7 neighbours at a mean 2.15 Å. A site of O, which in the perfect crystal has 3 neighbours at a mean 2.08 Å, is empty, with 1 La at 1.82 Å and 2 Zr at 2.15 to 2.29 Å from its middle. The host's other largest moves are O by 0.37 Å. The largest moments, in μB, are 0.27 on Zr, 0.26 on Zr and 0.22 on La.", "nearest_atoms_Å": ["La 0.77 -0.45 0.18", "Zr -2.04 2.03 0.53", "O -0.31 -2.28 0.90", "O 1.79 0.99 1.65", "Zr -1.59 -0.23 -2.21", "O 0.10 -1.30 -1.92", "O 2.17 1.04 -1.14", "O -1.04 1.06 2.17", "O 2.10 -1.71 1.84", "O 2.56 -1.76 -0.93"]}, "Bader_charges_and_volumes_in_HSE06": "La +2.05 e and 18.3 Å³", "elastic_dipole_eV": {"HSE06": [11.7, 11.9, 9.1, -1.9, 3.5, 4.3], "DD-r²SCAN": [11.6, 12.2, 8.6, -2.2, 4.0, 4.4], "r²SCAN": [11.0, 11.6, 8.2, -2.0, 3.9, 4.1]}, "relaxation_volume_Å3": {"HSE06": 7.8, "DD-r²SCAN": 7.6, "r²SCAN": 7.6}, "slopes_of_the_formation_energy": {"meV_per_%_of_biaxial_strain": {"(0 0 1)": {"HSE06": -135, "DD-r²SCAN": -136, "r²SCAN": -129}}, "meV_per_%_of_strain_under_uniaxial_stress": {"[1 0 0]": {"HSE06": -39, "DD-r²SCAN": -37, "r²SCAN": -35}}}}, {"charge": -1, "net_spin_μB": 0, "structure_in_HSE06": {"point_group_within_0.1_Å": "1", "in_words": "One La has 6 O at 2.25 to 2.52 Å, and lies 0.29 Å from a site of Zr, which in the perfect crystal has 7 neighbours at a mean 2.15 Å. A site of O, which in the perfect crystal has 3 neighbours at a mean 2.08 Å, is empty, with 1 La at 1.81 Å, 1 Zr at 1.99 Å and 1 Zr at 2.22 Å from its middle. The host's other largest moves are O by 0.32 Å.", "nearest_atoms_Å": ["La 0.76 -0.45 0.18", "Zr -1.96 1.91 0.43", "Zr -1.56 -0.18 -2.16", "O -0.28 -2.31 0.89", "O 1.81 0.99 1.65", "O 0.12 -1.30 -1.92", "O 2.18 1.04 -1.14", "O -1.04 1.09 2.21", "O 2.13 -1.73 1.86", "O 2.58 -1.77 -0.94"]}, "Bader_charges_and_volumes_in_HSE06": "La +2.03 e and 18.0 Å³", "elastic_dipole_eV": {"HSE06": [16.1, 13.2, 8.7, -2.4, 4.1, 4.6], "DD-r²SCAN": [16.9, 13.5, 9.7, -2.6, 4.4, 4.7], "r²SCAN": [15.7, 12.7, 8.8, -2.4, 4.3, 4.4]}, "relaxation_volume_Å3": {"HSE06": 9.1, "DD-r²SCAN": 10.0, "r²SCAN": 9.7}, "relaxation_volume_with_the_Fermi_level_at_the_conduction_band_Å3": {"HSE06": 9.6, "DD-r²SCAN": 9.7, "r²SCAN": 9.6}, "slopes_of_the_formation_energy": {"meV_per_%_of_biaxial_strain": {"(0 0 1)": {"HSE06": -193, "DD-r²SCAN": -190, "r²SCAN": -179}}, "meV_per_%_of_strain_under_uniaxial_stress": {"[1 0 0]": {"HSE06": -75, "DD-r²SCAN": -82, "r²SCAN": -74}}}}], "levels": [{"transition": "(+1/0)", "above_the_valence_band_eV": {"HSE06": 3.96, "DD-r²SCAN": 4.29, "r²SCAN": 3.16}, "growth_of_its_distance_from_the_valence_band_meV_per_GPa": {"HSE06": -4, "DD-r²SCAN": 2, "r²SCAN": 1}, "growth_of_its_distance_from_the_conduction_band_meV_per_GPa": {"HSE06": 0, "DD-r²SCAN": 0, "r²SCAN": 0}}, {"transition": "(0/-1)", "above_the_valence_band_eV": {"HSE06": 4.56, "DD-r²SCAN": 5.01, "r²SCAN": 3.82}, "growth_of_its_distance_from_the_valence_band_meV_per_GPa": {"HSE06": 8, "DD-r²SCAN": 15, "r²SCAN": 13}, "growth_of_its_distance_from_the_conduction_band_meV_per_GPa": {"HSE06": -12, "DD-r²SCAN": -13, "r²SCAN": -12}}], "agreement_of_the_methods": "Each of the defect's volumes and slopes has 3 methods. Of the 13 that aren't close to zero, they differ on the sign of 1 (the shift of (+1/0) from the valence band), and their range is a median 9% of the largest size. They agree on the order of the charges' volumes. With r²SCAN in a supercell of 288 sites with its own shape and k-point, the relaxation volume of the charge +1 is 7.2 Å³ against 7.4, which differs by 2% of the host's volume per atom. Its dipole's components change by up to 0.3 eV and its principal values by 0.2, of at most 15.0. With r²SCAN in a supercell of 288 sites with its own shape and k-point, the relaxation volume of the charge 0 is 7.6 Å³ against 7.6, which differs by 0% of the host's volume per atom. Its dipole's components change by up to 0.1 eV and its principal values by 0.1, of at most 15.6. With r²SCAN in a supercell of 288 sites with its own shape and k-point, the relaxation volume of the charge -1 is 9.7 Å³ against 9.7, which differs by 0% of the host's volume per atom. Its dipole's components change by up to 0.1 eV and its principal values by 0.2, of at most 19.3.", "series_in_HSE06": {"hydrostatic_pressure": {"volume_change_%": [-1.5, 0.0, 1.5], "pressure_GPa": [2.91, 0.0, -3.05], "band_gap_eV": [5.294, 5.296, 5.311], "charge_+1": {"change_in_formation_energy_meV": [144, 0, -172], "the_same_at_the_conduction_band_meV": [142, 0, -157], "mean_distance_from_La_to_its_6_nearest_O_Å": [2.356, 2.358, 2.361], "mean_distance_from_an_empty_site_of_O_to_its_neighbours_Å": [2.156, 2.179, 2.204]}, "charge_0": {"change_in_formation_energy_meV": [140, 0, -153], "mean_distance_from_La_to_its_6_nearest_O_Å": [2.377, 2.381, 2.386], "mean_distance_from_an_empty_site_of_O_to_its_neighbours_Å": [2.067, 2.087, 2.109]}, "charge_-1": {"change_in_formation_energy_meV": [174, 0, -172], "mean_distance_from_La_to_its_6_nearest_O_Å": [2.393, 2.398, 2.404], "mean_distance_from_an_empty_site_of_O_to_its_neighbours_Å": [1.995, 2.007, 2.022]}, "(+1/0)_above_the_valence_band_eV": [3.956, 3.96, 3.979], "(0/-1)_above_the_valence_band_eV": [4.594, 4.56, 4.541]}, "biaxial_strain_on_(0 0 1)": {"strain_%": [-2.0, -1.0, 0.0, 1.0, 2.0], "stress_GPa": [-8.19, -4.09, 0.0, 3.97, 7.74], "volume_change_per_unit_strain": 1.05, "band_gap_eV": [5.553, 5.396, 5.296, 5.226, 5.17], "rise_of_the_valence_top_beyond_its_mean_slope_meV": [-42, -12, 0, -10, -36], "charge_+1": {"change_in_formation_energy_meV": [128, 80, 0, -114, -254], "the_same_at_the_conduction_band_meV": [384, 180, 0, -184, -380], "mean_distance_from_La_to_its_6_nearest_O_Å": [2.35, 2.354, 2.358, 2.361, 2.365], "mean_distance_from_an_empty_site_of_O_to_its_neighbours_Å": [2.152, 2.162, 2.179, 2.197, 2.216]}, "charge_0": {"change_in_formation_energy_meV": [246, 129, 0, -140, -288], "mean_distance_from_La_to_its_6_nearest_O_Å": [2.373, 2.378, 2.381, 2.384, 2.389], "mean_distance_from_an_empty_site_of_O_to_its_neighbours_Å": [2.059, 2.07, 2.087, 2.106, 2.126]}, "charge_-1": {"change_in_formation_energy_meV": [398, 199, 0, -193, -380], "mean_distance_from_La_to_its_6_nearest_O_Å": [2.39, 2.395, 2.398, 2.401, 2.405], "mean_distance_from_an_empty_site_of_O_to_its_neighbours_Å": [1.985, 1.993, 2.007, 2.022, 2.037]}, "(+1/0)_above_the_valence_band_eV": [4.078, 4.008, 3.96, 3.934, 3.926], "(0/-1)_above_the_valence_band_eV": [4.713, 4.63, 4.56, 4.508, 4.468]}, "uniaxial_stress_along_[1 0 0]": {"strain_%": [-1.0, 0.0, 1.0], "stress_GPa": [-2.3, 0.0, 2.43], "volume_change_per_unit_strain": 0.47, "band_gap_eV": [5.296, 5.296, 5.285], "charge_+1": {"change_in_formation_energy_meV": [0, 0, -13], "the_same_at_the_conduction_band_meV": [0, 0, -24], "mean_distance_from_La_to_its_6_nearest_O_Å": [2.359, 2.358, 2.357], "mean_distance_from_an_empty_site_of_O_to_its_neighbours_Å": [2.173, 2.179, 2.185]}, "charge_0": {"change_in_formation_energy_meV": [34, 0, -43], "mean_distance_from_La_to_its_6_nearest_O_Å": [2.381, 2.381, 2.381], "mean_distance_from_an_empty_site_of_O_to_its_neighbours_Å": [2.084, 2.087, 2.091]}, "charge_-1": {"change_in_formation_energy_meV": [72, 0, -80], "mean_distance_from_La_to_its_6_nearest_O_Å": [2.397, 2.398, 2.4], "mean_distance_from_an_empty_site_of_O_to_its_neighbours_Å": [2.008, 2.007, 2.007]}, "(+1/0)_above_the_valence_band_eV": [3.993, 3.96, 3.93], "(0/-1)_above_the_valence_band_eV": [4.598, 4.56, 4.524]}}, "run_times": ["HSE06 relaxation and search for lower states of the perfect supercell, in the DFT code (144 atoms): 37 s on one H200.", "HSE06 relaxation and search for lower states, in the DFT code, 3 runs (143 atoms): 34 to 47 s each on one H100.", "HSE06 relaxations and searches for lower states under strain of the perfect supercell, in the DFT code, 2 runs (144 atoms): 54 to 107 s each on one H100.", "HSE06 relaxations and searches for lower states under strain of the perfect supercell, in the DFT code (144 atoms): 51 s on one H200.", "HSE06 relaxations and searches for lower states under strain, in the DFT code, 3 runs (143 atoms): 193 to 303 s each on one H100.", "DD-r²SCAN relaxation and search for lower states of the perfect supercell, in the DFT code (144 atoms): 49 s on one H200.", "DD-r²SCAN relaxation and search for lower states, in the DFT code, 3 runs (143 atoms): 44 to 82 s each on one H100.", "r²SCAN relaxation and search for lower states of the perfect supercell, in the DFT code (144 atoms): 147 s on 8 vCPUs (AMD EPYC).", "r²SCAN relaxation and search for lower states, in the DFT code, 3 runs (143 atoms): 337 to 688 s each on 8 vCPUs (AMD EPYC 9755).", "r²SCAN relaxation and search for lower states of the perfect supercell, in the DFT code (288 atoms): 646 s on 32 vCPUs (Intel Xeon).", "r²SCAN relaxation and search for lower states, in the DFT code, 3 runs (287 atoms): 417 to 1,049 s each on 32 vCPUs (AMD EPYC 9755)."]}